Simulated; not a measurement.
{"formula": "ScAg6Si2", "space_group": "P4/mmm", "property": "orbital make-up of the electronic states", "method": {"name": "r²SCAN, with Löwdin's projections of the states", "program": "our DFT code", "known_error": "In our tests on 61 crystals, our DFT code and VASP agreed within 0.05 eV on a centre and 1 point on a share nine times in ten, but another choice of orbitals often changes a share by 10 to 60% of itself, and typically moves a centre by 0.1 eV, or by 0.3 for an early metal's d and 0.7 for a metal's p."}, "notes": ["Our DFT code projects the states on free atoms' orbitals, made orthogonal by Löwdin's method, and our own script averages over energy, so counts and shares are approximate.", "A shell's centre is the mean energy of the middle 80% of its filled states, over all its element's atoms, and its marks are the means around their 10% and 90% points. Its count includes its share of the bonds, so a formally empty shell has one too.", "Energies are from the Fermi level, and states are counted down to −12 eV, or −17 for Sc 3d and Si 3p. A shell may have gaps between its marks, so its centre is a mean and needn't be a level. Weight in a distant band can pull a mark far out, and the centre too.", "Densities of states are of both spins, and are converged to about 5%, except beside narrow peaks and in dips. Those at the Fermi level are averaged over about 0.1 eV, so beside a steep edge they take in its tail.", "The d shell of Sc is wide enough to take in part of the neighbours' states, so its weight in the filled states and at the Fermi level can be too high."], "caution": "Some of these results are doubtful; see the notes after them.", "values": {"filled_shells": {"Sc 3d": {"electrons_per_atom": 1.9, "centre_eV": -1.99, "lower_mark_eV": -6.4, "upper_mark_eV": -0.2}, "Ag 4d": {"electrons_per_atom": 9.8, "centre_eV": -5.13, "lower_mark_eV": -6.5, "upper_mark_eV": -3.6}, "Si 3p": {"electrons_per_atom": 3.3, "centre_eV": -3.81, "lower_mark_eV": -7.3, "upper_mark_eV": -1.0}}, "states_at_the_fermi_level_per_eV_per_atom": 0.34, "mean_states_per_eV_per_atom_in_ranges_from_the_fermi_level": {"−1.5 to 0 eV": 0.33, "−0.3 to 0 eV": 0.34, "0 to 0.3 eV": 0.36, "0 to 1.5 eV": 0.36}, "shares_at_the_fermi_level_percent": {"Sc 3d": 25, "Si 3p": 21, "Ag 4d": 11, "the rest": 43}, "states_at_the_fermi_level_per_eV_per_atom_of_its_element": {"Sc 3d": 0.77, "Ag 4d": 0.054, "Si 3p": 0.32}}, "structure": {"cell": {"a": 4.025, "c": 9.655}, "sites": [["Sc", "1a", 0, 0, 0], ["Ag", "1b", 0, 0, 0.5], ["Ag", "1d", 0.5, 0.5, 0.5], ["Ag", "4i", 0, 0.5, 0.2772], ["Si", "2h", 0.5, 0.5, 0.1157]], "relaxed_in": "r²SCAN", "starting_structure": "a guess, made by putting other elements into a known structure and scaling its cell"}, "ground_state": {"method": "r²SCAN", "program": "our DFT code", "energy_above_hull_meV_per_atom": 82, "magnetic_order": "none"}, "notes_on_the_results": {"notes": ["Within 1.5 eV of the Fermi level the density of states, per eV and atom and averaged over about 0.1 eV, is highest (0.51) at +1.35 eV. Within 1.5 eV of the Fermi level it is lowest (0.23) at −0.80 eV.", "The rest of the states lies in shells that aren't named, such as most elements' outer s, or in no orbital, as between the atoms. At the Fermi level it is so large that the named shells are a poor description. Most metals' empty p shells aren't projected on, so their neighbours' counts and shares take in part of that weight."]}, "run_times": {"this_property": ["Our DFT code, r²SCAN single point with density of states (9 atoms, 324 k-points, 1,792-point k-mesh for the density of states): 14 s on 16 vCPUs (AMD EPYC)."]}}